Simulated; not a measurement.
{"reaction": "MoCl4 + BH3 → MoHCl3 + BH2Cl", "what": "Exchange of ligands in the gas: Cl on Mo changes places with H on the B of BH3.", "about": "One reaction of two uncharged molecules in the gas. The first is a precursor for atomic layer or chemical vapour deposition, a fragment of one or the product of its earlier exchanges, and the other a co-reactant, etchant, by-product or radical that it may meet. Such reactions run where doses overlap, and are only analogues of those on a surface. The reaction was listed by rule, so the same pair may react faster in another way, and its molecules may never have been made. Each is taken as a monomer, though some, such as BH3 and many of Al's, dimerise. Formulas show which atoms are joined, and no multiple bonds.", "method": {"program": "PySCF 2.15.1, in Gaussian basis sets with density fitting. Elements beyond Kr have scalar-relativistic core potentials, and lighter ones no relativity.", "search": "The learned potential OrbMol-v2 searched each molecule's shapes, conformers and spins. It sought the path from random guesses with the bonds half made, and by drawing the free molecules together, and followed each saddle down on both sides. Isomers of one complex are taken to interconvert freely.", "structures": "The lowest few forms of each molecule and the lowest path's saddles were relaxed in ωB97X-D3(BJ), in def2-TZVP with def2-SVP on C and H. So were that path's intermediates, and the reactants' complex and the deepest one where the potential binds them by over 34 kJ/mol, in one whole spin. That functional also gave the harmonic vibrations (by finite differences), the dipoles, the Mayer bond orders and the Hirshfeld charges, whose free atoms are spherical, spin-restricted Hartree–Fock ones.", "energies": "Single points on those structures in def2-TZVPD, with no counterpoise correction. ωB97M-V is the main method, and each molecule has the spin that is lowest in it. Open shells are unrestricted, and so is a singlet saddle, pair's complex or molecule with a partly filled d shell, where ωB97X-D3(BJ) finds that lower. Those states were tested for stability only in that functional, from which the others start. The d⁰ molecules of Cr, Ru and Os were tested too, unless a doubt says otherwise, but are taken as open shells only where all four functionals prefer that by 8 kJ/mol or more, since exact exchange favours it. Other singlet molecules are restricted and untested. r²SCAN has no exact exchange, and usually puts barriers too low. Spin–orbit coupling is left out, but for the levels of free O, OH and halogen atoms, which are from separate first-order PBE0 runs in our DFT code.", "CCSD(T)": "On restricted Hartree–Fock orbitals with a frozen core, in def2-TZVPP, plus MP2's change on going to def2-QZVPP. It isn't extrapolated to a complete basis. Transition metals' outer s and p shells, and the d shells of Ga to Br and In to I, are correlated in these valence bases with no counterpoise correction, which overbinds their saddles and complexes (by up to 26 kJ/mol, or 39%, in a few tests in MP2).", "thermal_terms": "Ideal gases at 1 bar, of rigid rotors with unscaled harmonic vibrations, each in one conformer. The entropy of modes under about 100 cm⁻¹ is damped by Grimme's formula. All the methods share these terms.", "rates": "Transition-state theory from the free reactants over each saddle, with Eckart's tunnelling. That is in series with their meeting, as hard spheres 5 Å across, and with the products' parting, by detailed balance with such a meeting (or for a single product, with its falling apart at kT/h). They're forward rates, in the limit of high pressure, with any complex in a steady state. An error of 10 kJ/mol changes one eightfold at 300 °C. The shared entropies' error can be tenfold too, and isn't in the spread."}, "known_errors": ["Against measurements on small molecules, ωB97M-V missed three of our five marks. Its reaction enthalpies are off by 7 kJ/mol on average (8%) in 27 cases with no transition metal, which passed, and by 20 (24%) in 14 with one, which missed. Its 16 rates of abstraction are off threefold on average, which passed. Its 12 other rates are off twentyfold, and their changes between like cases by 106%, which missed. The worst are its only two of transition metals: Ti(NMe2)4 with NH3 is ten million times too slow, for no known reason, and Fe(CO)4 with H2, which changes spin, 20,000 times too fast. Its 20 activation energies are off by 7 kJ/mol (42%), which missed. In that order CCSD(T), which lacks that Ti case, is off by 6%, 16%, elevenfold, eightfold and 21%. Four more cases have no calculated rate. Nearly all the rates are of silanes and germanes, and none is of Mo, W, Ru, Rh or Ir, nor of an exchange between centres, a silylation, an addition to an oxo or a transfer of O.", "In 47 random cases with a rate, most of them small, a separate search from other random starts gave one over ten times higher in 1 (2%), by 300,000 times, and over ten times lower in 2.", "DFT refines only the potential's lowest saddle for a stage, unless that fails. "], "molecules": {"MoCl4": {"spin": "triplet", "other_spins_over_it_kJ_mol": {"singlet, as one determinant that mixes spins (⟨S²⟩ is 1.00 in ωB97M-V), so the pure spin's gap can be twice this": {"ωB97M-V": 33.9, "PW6B95-D3(BJ)": 32.3, "PBE0-D3(BJ)": 35.2, "r²SCAN-D4": 42.2}}, "reacting_bonds": ["Mo–Cl 2.22 Å, order 1.12"], "charges_e": ["Mo +0.61"], "dipole_D": 0.01, "symmetry_number": 12}, "BH3": {"spin": "singlet", "reacting_bonds": ["B–H 1.20 Å, order 0.98"], "charges_e": ["B +0.18"], "dipole_D": 0.0, "symmetry_number": 6}, "MoHCl3": {"spin": "triplet", "other_spins_over_it_kJ_mol": {"singlet, as one determinant that mixes spins (⟨S²⟩ is 1.00 in ωB97M-V), so the pure spin's gap can be twice this": {"ωB97M-V": 38.6, "PW6B95-D3(BJ)": 35.0, "PBE0-D3(BJ)": 37.9, "r²SCAN-D4": 42.8}}, "reacting_bonds": ["Mo–H 1.65 Å, order 0.98"], "charges_e": ["Mo +0.57"], "dipole_D": 0.32, "symmetry_number": 3}, "BH2Cl": {"spin": "singlet", "reacting_bonds": ["B–Cl 1.74 Å, order 1.32"], "charges_e": ["B +0.17"], "dipole_D": 0.64, "symmetry_number": 2}}, "reaction_enthalpy_at_298_K_kJ_mol": {"ωB97M-V": -0.7, "PW6B95-D3(BJ)": 8.1, "PBE0-D3(BJ)": 4.8, "r²SCAN-D4": 10.6, "CCSD(T)": 3.3, "range": "11.3 kJ/mol, of values near zero", "signs": "too near zero to tell"}, "of_which_zero_point_kJ_mol": 1.2, "reaction_entropy_at_298_K_J_mol_K": 26.9, "ωB97M-V_reaction_free_energy_at_1_bar_kJ_mol": {"100 °C": -11.1, "200 °C": -14.2, "300 °C": -17.4, "400 °C": -20.7}, "paths": [{"whole_spin": "triplet", "tries": 64, "path": "The lowest found. A lower one may exist.", "stages": [{"no_barrier": "On the potential the free reactants can fall together into an intermediate with both the old and the new bonds with no barrier. ωB97X-D3(BJ) single points at 21 places on that approach, from -8 to -80 kJ/mol over those molecules in their lowest spins, show none over 4 kJ/mol, though one between two of them wouldn't show, and that functional and basis tend to bind more than ωB97M-V does."}, {"no_barrier": "On the potential the free products can fall together into an intermediate with both the old and the new bonds with no barrier. ωB97X-D3(BJ) single points at 19 places on that approach, from -8 to -106 kJ/mol over those molecules in their lowest spins, show none over 4 kJ/mol, though one between two of them wouldn't show, and that functional and basis tend to bind more than ωB97M-V does."}], "lowest_complexes_found": [{"what": "an intermediate with both the old and the new bonds", "enthalpy_over_the_free_reactants_at_298_K_kJ_mol": {"ωB97M-V": -67.7, "PW6B95-D3(BJ)": -77.5, "PBE0-D3(BJ)": -83.7, "r²SCAN-D4": -75.3, "range": "16.0 kJ/mol, 21% of their mean size", "signs": "agree"}, "entropy_at_298_K_J_mol_K": -141.9, "parting": ["Mo–Cl 2.57 Å, order 0.40", "B–H 1.27 Å, order 0.68"], "forming": ["Mo–H 1.95 Å, order 0.27", "B–Cl 1.87 Å, order 0.93"], "other_bonds_between_the_two": ["Mo–B 2.23 Å, order 0.46", "Mo–H 1.95 Å, order 0.27"], "charge_on_the_first_reactants_atoms_e": 0.06, "spin_on_them": 1.96}]}], "rates": {"no_saddle": "The methods enter only by the reaction's free energy, so their agreement says nothing of the rate's error.", "°C": [100, 200, 300, 400], "log10_rate_constant_cm3_per_molecule_and_s": {"ωB97M-V": [-9.2, -9.2, -9.1, -9.1], "PW6B95-D3(BJ)": [-9.5, -9.3, -9.2, -9.2], "PBE0-D3(BJ)": [-9.3, -9.2, -9.2, -9.1], "r²SCAN-D4": [-9.7, -9.4, -9.3, -9.2], "CCSD(T)": [-9.3, -9.2, -9.2, -9.1], "range": [0.5, 0.2, 0.2, 0.1]}, "ωB97M-V_log10_chance_per_collision": [0.0, 0.0, 0.0, 0.0], "ωB97M-V_limited_at_300_°C_by": "the reactants' meeting, so this is only a ceiling, and the need to line up can make the real rate far lower"}, "run_times": ["search over shapes, conformers and spins, with the learned potential OrbMol-v2, 4 runs (4 to 5 atoms): 12 to 18 s each on 4 vCPUs (AMD EPYC).", "ωB97X-D3(BJ) relaxations and vibrations, and single points in four functionals, in PySCF, 2 runs (5 atoms): 934 to 1,090 s each on 16 vCPUs (AMD EPYC, Intel Xeon).", "ωB97X-D3(BJ) relaxations and vibrations, and single points in four functionals, in PySCF, 2 runs (4 atoms): 14 to 18 s each on 4 vCPUs (AMD EPYC).", "search for a reaction's path, with the learned potential OrbMol-v2 (9 atoms): 236 s on 16 vCPUs (AMD EPYC).", "ωB97X-D3(BJ) single points along a path, in PySCF, 2 runs (9 atoms): 731 to 1,180 s each on 8 vCPUs (AMD EPYC, Intel Xeon).", "ωB97X-D3(BJ) relaxation of a complex, its vibrations, and single points in four functionals, in PySCF (9 atoms): 951 s on 8 vCPUs (AMD EPYC).", "CCSD(T) in a triple-zeta basis, and MP2 in that and a quadruple-zeta one, in PySCF (5 atoms): 1,144 s on 16 vCPUs (Intel Xeon).", "CCSD(T) in a triple-zeta basis, and MP2 in that and a quadruple-zeta one, in PySCF, 2 runs (4 atoms): 5 to 42 s each on 4 vCPUs (AMD EPYC).", "CCSD(T) in a triple-zeta basis, and MP2 in that and a quadruple-zeta one, in PySCF (5 atoms): 897 s on 8 vCPUs (Intel Xeon)."]}